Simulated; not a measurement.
{"series": "The Σ13 (510)[001] symmetric tilt boundary in CsCl type crystals", "what_changes": "the crystal", "about": "These values are gathered from the members' own records, and the series may have further members that aren't given here. A pair of members is compared in the methods that have both. The methods disagree on it if two put it in opposite orders, each by more than any stated margin, and it's otherwise too close to tell if one is within that margin. Signs are counted likewise. A percentage is null where the mean size is within the margin. Agreement between methods doesn't show that they're right.", "quantities": [{"quantity": "the boundary's energy, in J/m²", "methods_and_checks": [{"for": ["CoAl"], "about": "DFT at 0 K in the DFT code, on the lowest form that a search with potentials found, but for any that was set aside. The boundary has the crystal's own composition. The parted faces keep the boundary's repeat, with no larger reconstruction, and may keep part of the boundary. A larger repeat or a further search may find a weaker cut. Our energies of conducting compounds' boundaries have no lab check, as we found no usable measurement."}, {"for": ["IrAl", "NiAl", "RhAl", "RuAl"], "about": "DFT at 0 K in the DFT code, on the lowest form that a search with potentials found, but for any that was set aside. r²SCAN relaxed it, and PBEsol and RPBE are single points, scaled to their own bulk volumes. The boundary has the crystal's own composition. The parted faces keep the boundary's repeat, with no larger reconstruction, and may keep part of the boundary. A larger repeat or a further search may find a weaker cut. Our energies of conducting compounds' boundaries have no lab check, as we found no usable measurement."}], "members": [{"member": "CoAl"}, {"member": "IrAl", "note": "With all its atoms free, the cleaved cell's thin grains or its second boundary changed, and r²SCAN's work of separation was 3.93 J/m². So the half of it around that boundary was held, which can leave the work a few per cent high.", "r²SCAN": 1.287, "PBEsol": 1.258, "RPBE": 1.108}, {"member": "NiAl", "r²SCAN": 1.153, "PBEsol": 1.093, "RPBE": 0.951}, {"member": "RhAl", "r²SCAN": 1.351, "PBEsol": 1.317, "RPBE": 1.149}, {"member": "RuAl", "r²SCAN": 1.439, "PBEsol": 1.444, "RPBE": 1.285}]}, {"quantity": "the work of separation, in J/m²", "methods_and_checks": [{"for": ["CoAl"], "about": "DFT at 0 K in the DFT code, on the lowest form that a search with potentials found, but for any that was set aside. The boundary has the crystal's own composition. The parted faces keep the boundary's repeat, with no larger reconstruction, and may keep part of the boundary. A larger repeat or a further search may find a weaker cut. Our energies of conducting compounds' boundaries have no lab check, as we found no usable measurement."}, {"for": ["IrAl", "NiAl", "RhAl", "RuAl"], "about": "DFT at 0 K in the DFT code, on the lowest form that a search with potentials found, but for any that was set aside. r²SCAN relaxed it, and PBEsol and RPBE are single points, scaled to their own bulk volumes. The boundary has the crystal's own composition. The parted faces keep the boundary's repeat, with no larger reconstruction, and may keep part of the boundary. A larger repeat or a further search may find a weaker cut. Our energies of conducting compounds' boundaries have no lab check, as we found no usable measurement."}], "members": [{"member": "CoAl"}, {"member": "IrAl", "note": "With all its atoms free, the cleaved cell's thin grains or its second boundary changed, and r²SCAN's work of separation was 3.93 J/m². So the half of it around that boundary was held, which can leave the work a few per cent high.", "r²SCAN": 3.94, "PBEsol": 4.16, "RPBE": 3.3}, {"member": "NiAl", "r²SCAN": 3.69, "PBEsol": 3.83, "RPBE": 3.01}, {"member": "RhAl", "r²SCAN": 3.78, "PBEsol": 4.03, "RPBE": 3.13}, {"member": "RuAl", "r²SCAN": 3.94, "PBEsol": 4.32, "RPBE": 3.47}]}, {"quantity": "the excess volume, in Å³/Å²", "methods_and_checks": [{"for": ["CoAl"], "about": "DFT at 0 K in the DFT code, on the lowest form that a search with potentials found, but for any that was set aside. The boundary has the crystal's own composition. The parted faces keep the boundary's repeat, with no larger reconstruction, and may keep part of the boundary. A larger repeat or a further search may find a weaker cut. Our energies of conducting compounds' boundaries have no lab check, as we found no usable measurement."}, {"for": ["IrAl", "NiAl", "RhAl", "RuAl"], "about": "DFT at 0 K in the DFT code, on the lowest form that a search with potentials found, but for any that was set aside. r²SCAN relaxed it, and PBEsol and RPBE are single points, scaled to their own bulk volumes. The boundary has the crystal's own composition. The parted faces keep the boundary's repeat, with no larger reconstruction, and may keep part of the boundary. A larger repeat or a further search may find a weaker cut. Our energies of conducting compounds' boundaries have no lab check, as we found no usable measurement."}], "members": [{"member": "CoAl"}, {"member": "IrAl", "note": "With all its atoms free, the cleaved cell's thin grains or its second boundary changed, and r²SCAN's work of separation was 3.93 J/m². So the half of it around that boundary was held, which can leave the work a few per cent high.", "r²SCAN": 0.44}, {"member": "NiAl", "r²SCAN": 0.3}, {"member": "RhAl", "r²SCAN": 0.41}, {"member": "RuAl", "r²SCAN": 0.2}]}]}